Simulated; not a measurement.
{"material": "amorphous Si₄₇La₄₄Mg₉ oxynitride with 18% N", "family": "silicate, aluminate and oxynitride glasses", "design": {"Al": 0, "Mg": 9, "Sr": 0, "La": 44, "Y": 0, "Sc": 0, "Ta": 0, "Ti": 0, "nitrogen": 18}, "nominal_atomic_percent": {"Si": 18.43, "La": 17.25, "Mg": 3.53, "O": 49.85, "N": 10.94}, "method": "One small cell of this glass, which a learned potential quenched from the melt. r²SCAN in the DFT code relaxed the atoms without spin, in a cell whose volume the potential had set, and HSE06 was run on the result. A gap lies between a cell's highest filled and lowest empty levels at Γ, so tail and defect states count. The formation energy is from the elements' crystals and O₂ and N₂ molecules, with no correction. The quench is many orders of magnitude faster than any real melt's, and the glass has no hydrogen or pores, so a deposited film may be denser or lighter. This composition may crystallise, unmix or lose nitrogen when it is really melted.", "check_against_measurements": "None of these values has been checked against measurements.", "atoms_in_the_cell": {"La": 13, "Mg": 3, "N": 9, "O": 39, "Si": 15}, "shows_crystalline_order": false, "formation_energy_ev_per_atom": -2.914, "r2scan_gap_ev": 3.484, "hse06_gap_ev": 4.464, "relaxation": {"converged": true, "steps": 7, "energy_change_ev": -0.103, "largest_force_left_ev_per_angstrom": 0.031}, "structure_from_the_learned_potential": {"cubic_cell_side_angstrom": 10.396, "positions_angstrom": {"La": [[6.787, 8.042, 7.775], [3.359, 1.852, 3.609], [6.71, 0.821, 5.431], [6.891, 3.912, 8.161], [0.153, 2.344, 6.326], [3.652, 1.685, 9.221], [0.162, 6.537, 9.798], [9.648, 9.031, 4.712], [6.324, 7.448, 3.754], [2.801, 8.372, 4.103], [9.939, 5.495, 3.207], [4.316, 6.021, 0.181], [1.341, 10.102, 1.438]], "Mg": [[6.59, 2.413, 0.727], [7.791, 8.383, 1.331], [1.471, 6.169, 6.11]], "N": [[8.343, 2.302, 9.923], [4.466, 7.716, 6.09], [3.784, 9.993, 0.115], [6.861, 4.943, 2.961], [8.815, 0.904, 4.375], [1.794, 5.009, 1.737], [0.062, 8.607, 8.381], [0.189, 0.652, 9.862], [2.874, 9.432, 7.92]], "O": [[0.472, 3.382, 0.025], [0.823, 8.451, 3.027], [6.56, 6.817, 1.007], [1.012, 0.91, 3.554], [5.188, 1.406, 1.629], [5.401, 5.389, 5.124], [3.223, 5.235, 6.733], [6.388, 4.359, 0.279], [0.492, 5.473, 7.661], [10.187, 3.25, 3.965], [3.198, 3.95, 10.121], [2.067, 2.841, 7.798], [7.778, 1.602, 7.339], [2.335, 2.15, 1.376], [0.607, 0.123, 6.553], [8.821, 4.049, 6.747], [5.687, 2.758, 4.387], [2.007, 5.904, 4.236], [8.832, 5.486, 1.067], [3.579, 10.034, 2.649], [4.63, 3.065, 7.322], [3.865, 6.744, 2.566], [6.051, 9.289, 1.914], [2.393, 7.633, 10.081], [8.42, 6.228, 8.089], [8.081, 9.994, 9.07], [9.498, 8.663, 0.397], [5.62, 5.827, 7.704], [6.048, 1.588, 9.318], [2.53, 3.078, 5.381], [4.078, 4.293, 3.143], [3.824, 10.247, 5.361], [8.417, 7.683, 3.095], [7.336, 8.777, 5.523], [9.703, 1.703, 1.774], [5.487, 9.988, 7.351], [4.798, 7.857, 9.182], [1.403, 8.134, 6.061], [9.694, 6.282, 5.522]], "Si": [[9.948, 1.715, 3.412], [9.877, 2.046, 0.15], [3.16, 3.525, 6.803], [3.446, 8.737, 9.435], [7.219, 5.349, 1.34], [1.954, 3.618, 0.765], [5.616, 4.278, 3.868], [9.399, 5.554, 6.961], [1.221, 9.212, 7.315], [2.883, 5.46, 2.941], [4.637, 6.077, 6.446], [4.145, 9.342, 6.687], [4.771, 10.219, 1.499], [7.589, 1.178, 8.902], [9.723, 9.644, 9.469]]}}, "structure_relaxed_by_dft": {"cubic_cell_side_angstrom": 10.396, "positions_angstrom": {"La": [[6.803, 8.064, 7.773], [3.338, 1.865, 3.615], [6.718, 0.832, 5.411], [6.903, 3.93, 8.143], [0.156, 2.294, 6.36], [3.654, 1.677, 9.229], [0.177, 6.539, 9.831], [9.642, 9.02, 4.727], [6.302, 7.465, 3.762], [2.792, 8.377, 4.098], [9.933, 5.476, 3.232], [4.326, 6.037, 0.183], [1.334, 10.114, 1.434]], "Mg": [[6.573, 2.417, 0.721], [7.777, 8.396, 1.334], [1.48, 6.163, 6.127]], "N": [[8.337, 2.296, 9.951], [4.49, 7.732, 6.09], [3.769, 9.99, 0.113], [6.819, 4.994, 2.939], [8.818, 0.885, 4.361], [1.77, 5.0, 1.744], [0.065, 8.581, 8.387], [0.184, 0.644, 9.832], [2.869, 9.416, 7.911]], "O": [[0.477, 3.38, 0.012], [0.826, 8.437, 2.995], [6.604, 6.826, 0.927], [1.029, 0.917, 3.596], [5.198, 1.404, 1.624], [5.364, 5.402, 5.107], [3.223, 5.249, 6.764], [6.388, 4.36, 0.27], [0.503, 5.503, 7.705], [10.165, 3.243, 3.961], [3.186, 3.968, 10.111], [2.077, 2.83, 7.801], [7.808, 1.599, 7.347], [2.342, 2.149, 1.35], [0.601, 0.087, 6.548], [8.849, 4.037, 6.778], [5.687, 2.777, 4.38], [2.017, 5.91, 4.243], [8.845, 5.435, 1.081], [3.587, 10.045, 2.657], [4.632, 3.068, 7.291], [3.85, 6.742, 2.552], [6.044, 9.292, 1.911], [2.379, 7.635, 10.079], [8.415, 6.206, 8.104], [8.065, 9.993, 9.074], [9.475, 8.665, 0.39], [5.646, 5.829, 7.678], [6.051, 1.605, 9.307], [2.509, 3.127, 5.379], [4.052, 4.277, 3.129], [3.842, 10.255, 5.369], [8.389, 7.676, 3.096], [7.362, 8.785, 5.56], [9.757, 1.673, 1.773], [5.496, 9.997, 7.356], [4.788, 7.857, 9.182], [1.404, 8.115, 6.056], [9.709, 6.25, 5.554]], "Si": [[9.959, 1.703, 3.419], [9.891, 2.04, 0.141], [3.155, 3.529, 6.805], [3.437, 8.738, 9.432], [7.228, 5.359, 1.31], [1.951, 3.62, 0.754], [5.592, 4.294, 3.856], [9.419, 5.542, 6.998], [1.221, 9.184, 7.307], [2.876, 5.458, 2.939], [4.628, 6.092, 6.447], [4.16, 9.356, 6.693], [4.764, 10.227, 1.497], [7.588, 1.185, 8.907], [9.71, 9.638, 9.457]]}}, "run_times": ["a learned potential's quench at 7 K/ps in LAMMPS, 4 melts to a run, 4 runs (398 to 403 atoms): 2,662 to 3,819 s each on 4 vCPUs (AMD EPYC, Intel Xeon).", "a learned potential's quench of 6 small cells in LAMMPS (79 atoms): 216 s on 4 vCPUs (AMD EPYC).", "r²SCAN relaxation, 6 runs (79 to 82 atoms): 40 to 113 s each on 16 vCPUs (Intel Xeon).", "r²SCAN single point, 6 runs (79 to 82 atoms): 11 to 19 s each on 16 vCPUs (Intel Xeon).", "HSE06 single point, 6 runs (79 to 82 atoms): 12 to 52 s each on 16 vCPUs (AMD EPYC, Intel Xeon)."]}